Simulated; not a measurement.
{"formula": "AgNb13O33", "space_group": "C2", "property": "Bader charges", "method": {"name": "r²SCAN, with Bader's analysis of the density", "program": "our DFT code", "known_error": "In our tests on over 100 crystals, our DFT code's and VASP's mean charges of an element differed by 0.01 e in the median, and by about 0.3 e at most, in perchlorates, where our DFT code's match a calculation with all the electrons."}, "notes": ["Sites are numbered by element in the order of the structure's list, and are given only where an element's atoms differ by 0.05 e or more.", "A Bader charge is not an oxidation state: in a salt it's usually smaller, and in an alloy it also counts how the atoms share the space.", "Our own script averages the atoms' charges, and gives any maximum of the density on a bond between two like atoms of a non-metal or metalloid to those atoms.", "The remaining notes are on the crystal's structure and ground state.", "r²SCAN puts Cu's and Ag's filled d levels too high, so such a compound's gap is typically 0.8 to 1.5 eV too narrow, and can close."], "structure": {"cell": {"a": 22.446, "b": 3.823, "c": 15.457, "beta": 91.89}, "sites": [["Ag", "2a", 0, 0.0021, 0], ["Nb", "2b", 0, 0.4681, 0.5], ["Nb", "4c", 0.0703, 0.5289, 0.7284], ["Nb", "4c", 0.0864, 0.5014, 0.1761], ["Nb", "4c", 0.1359, 0.5024, 0.9678], ["Nb", "4c", 0.1555, 0.5032, 0.405], ["Nb", "4c", 0.2076, 0.002, 0.1253], ["Nb", "4c", 0.2248, 0.502, 0.6374], ["O", "2b", 0, 0.9967, 0.5], ["O", "4c", 0.0114, 0.5024, 0.2098], ["O", "4c", 0.0348, 0.5093, 0.6195], ["O", "4c", 0.067, 0.5019, 0.0438], ["O", "4c", 0.0711, 0.0081, 0.7458], ["O", "4c", 0.0822, 0.501, 0.4515], ["O", "4c", 0.1, 0.5046, 0.865], ["O", "4c", 0.1092, 0.0018, 0.1624], ["O", "4c", 0.1283, 0.5023, 0.2866], ["O", "4c", 0.1521, 0.0022, 0.9965], ["O", "4c", 0.1536, 0.5036, 0.6943], ["O", "4c", 0.1793, 0.0026, 0.3998], ["O", "4c", 0.1811, 0.502, 0.1108], ["O", "4c", 0.1956, 0.5024, 0.5261], ["O", "4c", 0.2224, 0.502, 0.9309], ["O", "4c", 0.2323, 0.0022, 0.2354], ["O", "4c", 0.2492, 0.0023, 0.6377]], "relaxed_in": "r²SCAN", "starting_structure": "a guess, made by putting other elements into another crystal's structure, and relaxing or resizing it with learned potentials"}, "values": {"mean_charges_e": {"Ag": 0.73, "Nb": 2.88, "O": -1.16}, "charges_of_unlike_sites_e": {"Nb1": 2.97, "Nb2": 2.93, "Nb3": 2.86, "Nb4": 2.84, "Nb5": 2.91, "Nb6": 2.82, "Nb7": 2.89, "O1": -1.1, "O2": -1.1, "O3": -1.12, "O4": -1.2, "O5": -1.13, "O6": -1.11, "O7": -1.08, "O8": -1.24, "O9": -1.14, "O10": -1.24, "O11": -1.13, "O12": -1.22, "O13": -1.3, "O14": -1.12, "O15": -1.13, "O16": -1.08, "O17": -1.23}, "mean_basin_volumes_Å3": {"Ag": 23.2, "Nb": 9.4, "O": 15.2}}, "ground_state": {"method": "r²SCAN", "program": "our DFT code", "energy_above_hull_meV_per_atom": 0, "magnetic_order": "none"}, "notes_on_the_results": {"notes": ["The basins leave out 2% of the cell, where the density is under 0.001 electrons per bohr³."]}, "run_times": {"this_property": ["Our DFT code, r²SCAN single point with Bader charges (47 atoms, 80 k-points): 59 s on 16 vCPUs (AMD EPYC)."]}}